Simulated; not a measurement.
{"series": "Clean interfaces of C54 TiSi2(001) with liners and caps", "what_changes": "the partner, with the strain and turn that fit it", "about": "These values are gathered from the members' own records, and the series may have further members that aren't given here. A pair of members is compared in the methods that have both. The methods disagree on it if two put it in opposite orders, each by more than any stated margin, and it's otherwise too close to tell if one is within that margin. Signs are counted likewise. A percentage is null where the mean size is within the margin. Agreement between methods doesn't show that they're right.", "quantities": [{"quantity": "the work of adhesion, in J/m²", "methods_and_checks": ["The other methods are single points on those structures, scaled to their own volumes of the wire. This sort missed its lab check, of works of adhesion. Differences between pairs were off by 1.35 J/m², or 143% of their measured size. Ours was the weakest of the one to three interfaces that we calculated for a pair. Those are at 0 K, and their bare faces can be far more reactive than real ones, while most measurements were made hot."], "members": [{"member": "coincidence interface of C54 TiSi2(001) with two sheets of graphene", "note": "The partner is strained by up to 3.4%, which a thick film wouldn't be. The searches didn't all end on one form, so a lower one may have been missed. For the cell that is parted in the wire the DFT code warned of dispersion_reference_change (in RPBE+D4). ", "r²SCAN+rVV10": 0.44, "r²SCAN": 0.07, "rev-vdW-DF2": 0.43, "RPBE+D4": 0.33}, {"member": "coherent interface of C54 TiSi2(001) with Al-terminated α-Al2O3(0001)", "note": "The searches didn't all end on one form, so a lower one may have been missed. The slab has an electronic state 0.11 eV below the one in which it was relaxed. The works take that state, with no new relaxation. For the slab the DFT code warned of lost_moment (in PBEsol). For the parted cell the DFT code warned of lost_moment (in PBEsol).", "r²SCAN": 1.21, "r²SCAN+rVV10": 1.54, "PBEsol": 1.1, "RPBE": 0.66}, {"member": "coincidence interface of C54 TiSi2(001) with Si-terminated 3C-SiC(111)", "note": "For the parted cell the DFT code warned of changed_order (in r²SCAN, r²SCAN+rVV10, PBEsol and RPBE) and unconfirmed_state (in r²SCAN, r²SCAN+rVV10, PBEsol and RPBE). For the cell that is parted in the wire the DFT code warned of lost_moment (in PBEsol). For the parted cell with a perfect face the DFT code warned of changed_order (in r²SCAN, r²SCAN+rVV10, PBEsol and RPBE) and unconfirmed_state (in r²SCAN, r²SCAN+rVV10, PBEsol and RPBE).", "r²SCAN": 2.8, "r²SCAN+rVV10": 3.23, "PBEsol": 3.27, "RPBE": 2.49}, {"member": "coincidence interface of C54 TiSi2(001) with N-terminated wurtzite AlN(000-1)", "note": "The searches didn't all end on one form, so a lower one may have been missed. ", "r²SCAN": 3.33, "r²SCAN+rVV10": 3.71, "PBEsol": 3.53, "RPBE": 2.77}, {"member": "coincidence interface of C54 TiSi2(001) with N-terminated TiN(111)", "note": "The partner is strained by up to 3.6%, which a thick film wouldn't be. The searches didn't all end on one form, so a lower one may have been missed. For the cell that is parted in the wire the DFT code warned of lost_moment (in PBEsol) and unconfirmed_state (in PBEsol and RPBE). At this strain the bare N-terminated face is metastable. ", "r²SCAN": 3.46, "r²SCAN+rVV10": 4.02, "PBEsol": 4.02, "RPBE": 2.71}, {"member": "coincidence interface of C54 TiSi2(001) with Ti-terminated TiN(111)", "note": "The partner is strained by up to 3.6%, which a thick film wouldn't be. The superlattice has an electronic state 0.27 eV below the one in which it was relaxed. The works take that state, with no new relaxation. For the superlattice the DFT code warned of changed_order (in RPBE) and lost_moment (in PBEsol). For the parted cell the DFT code warned of lost_moment (in PBEsol) and unconfirmed_state (in PBEsol and RPBE). For the cell that is parted in the wire the DFT code warned of lost_moment (in PBEsol).", "r²SCAN": 3.96, "r²SCAN+rVV10": 4.44, "PBEsol": 4.16, "RPBE": 3.44}, {"member": "coincidence interface of C54 TiSi2(001) with bcc Ta(110)", "note": "For the cell that is parted in the wire the DFT code warned of changed_order (in r²SCAN and r²SCAN+rVV10) and lost_moment (in PBEsol and RPBE).", "r²SCAN": 3.99, "r²SCAN+rVV10": 4.49, "PBEsol": 4.06, "RPBE": 3.39}, {"member": "coincidence interface of C54 TiSi2(001) with Ta-terminated WC-type TaN(0001)", "note": "For the cell that is parted in the wire the DFT code warned of lost_moment (in PBEsol and RPBE).", "r²SCAN": 4.22, "r²SCAN+rVV10": 4.76, "PBEsol": 4.38, "RPBE": 3.66}, {"member": "coincidence interface of C54 TiSi2(001) with hcp Co(0001)"}, {"member": "coincidence interface of C54 TiSi2(001) with Ru(0001)", "r²SCAN": 4.92, "r²SCAN+rVV10": 5.53, "PBEsol": 5.19, "RPBE": 4.2}, {"member": "coherent interface of C54 TiSi2(001) with O-terminated α-quartz SiO2(0001)", "note": "The partner is strained by up to 3.4%, which a thick film wouldn't be. The bare, oxygen-rich face pairs its oxygens in ways that differ from case to case, and the lowest wasn't searched for, so its works may be high. For the parted cell the DFT code warned of lost_moment (in PBEsol and RPBE). ", "r²SCAN": 6.09, "r²SCAN+rVV10": 6.4, "PBEsol": 5.74, "RPBE": 4.97}]}]}